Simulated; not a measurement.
{"material": "Cmcm La₃TaO₇(100) on Cmc2₁ SrBi₂Ta₂O₉(100)", "family": "junctions of semiconductors and insulators", "design": {"substrate": "SrBi2Ta2O9", "film": "La3TaO7", "fit": 1}, "method": "One abrupt interface between two stoichiometric slabs in vacuum, at 0 K, with the film strained to the substrate. Indices are on the axes of each space group's standard setting. Each crystal was relaxed beforehand in r²SCAN+rVV10 in VASP. The learned potential PET-MAD ranked its faces and endings, and with D3 chose the arrangement, and but for magnetic metals and some other magnets set the film's thinning and inner displacements and each slab's far face, which DFT holds as they are. r²SCAN+rVV10 in our DFT code (PAW, 480 eV, dipole correction) relaxed up to 6 Å on each side of the interface, and the same atoms of each slab alone, for up to three pairs of endings. The values are those of the pair with the highest work of separation less the cost of its two cuts, which is the potential's less what the bare slabs gain in DFT. Band edges are those of the unstrained bulk crystals in HSE06, plus any spin–orbit shift from r²SCAN in VASP, lined up by the atoms' potentials in each slab's middle, and followed to the interface along any field there.", "check_against_measurements": {"summary": "The valence offsets were compared with published measurements on 103 pairs, whatever face was measured, and the conduction offsets on 40, many of them derived from measured gaps. They were 0.91 and 0.93 eV off (root mean square). Half of the valence offsets were within 0.38 eV, but 19 missed by over 1 eV, and the worst by 3.9 eV. Sorted afterwards, those with a face that is said to be made neutral by a partly filled plane, or with a warning of a field, did no better than predicting no change, and those with a gap of over 6 eV were about 1.2 eV off. The work and the dipole are unchecked. About a fifth of the library was added after this comparison: most of its magnets, ordered alloys and semimetals, every crystal of over 24 atoms, and those with Pr, Nd or a noble gas.", "properties": {"valence offset": {"bar": "missed, with a mean error in a change of 0.92 eV, against a bar of 0.35 and 1.76 for predicting no change", "least_change_taken_as_resolved": "0.95 eV"}, "conduction offset": {"bar": "missed, with a mean error in a change of 0.70 eV, against a bar of 0.35 and 1.42 for predicting no change", "least_change_taken_as_resolved": "0.95 eV"}}}, "known_limit": "Our DFT code often warns that a k-mesh, which is shifted off Γ, lacks the crystal's symmetry. For 107 bulk crystals with that warning, the HSE06 gaps were within 0.1 eV of VASP's. Its effect on the slabs is untested.", "warnings": ["Only those faces of SrBi₂Ta₂O₉ that have small cells were tried, so it may have one of lower energy.", "Nothing tests how far the two crystals would react in time, or whether this interface could be grown. Other faces, endings or oxygen contents can give very different values."], "caution": "Some of these results are doubtful; see the notes after them.", "substrate": {"formula": "SrBi2Ta2O9", "space_group": "Cmc2_1", "lattice_lengths_A": [24.755, 5.533, 5.518], "face": "(100)", "cells_in_the_ending": 1, "outer_planes_before_relaxing": "O₂, Bi₂ at 1.3 Å, O₂ at 2.3 Å (the cut goes through a plane of O₄, and leaves it partly filled, with O₂)", "on_the_relaxed_bare_face": "each element's outermost atom lies at a depth of 0.0 Å for O, 0.1 Å for Bi, 4.1 Å for Ta and 6.2 Å for Sr", "hse06_gap_eV": 3.74, "r2scan_rvv10_gap_without_spin_orbit_coupling_eV": 2.9, "spin_orbit_coupling_included": true, "bare_ionisation_energy_eV": 6.7, "bare_electron_affinity_eV": 2.97}, "film": {"formula": "La3TaO7", "space_group": "Cmcm", "lattice_lengths_A": [11.17, 7.529, 7.749], "face": "(100)", "cells_in_the_ending": 1, "outer_planes_before_relaxing": "La₂, O₆ at 1.1 Å, La₂Ta₂O₂ at 2.5 Å", "on_the_relaxed_bare_face": "each element's outermost atom lies at a depth of 0.0 Å for La, 0.5 Å for O and 2.3 Å for Ta", "note": "The lattice lengths are the unstrained crystal's, and the bare levels the strained film's.", "hse06_gap_eV": 4.93, "r2scan_rvv10_gap_without_spin_orbit_coupling_eV": 3.94, "spin_orbit_coupling_included": true, "bare_ionisation_energy_eV": 4.21, "bare_electron_affinity_eV": -0.71}, "fit": "1 cell of La₃TaO₇(100) on 2 of SrBi₂Ta₂O₉(100), with [001] along [01-1], in 61.1 Å² and 200 atoms; the film is strained by +3.8% and +0.8% in the plane and −1.7% along its normal", "values": {"valence_offset_eV": 1.12, "conduction_offset_eV": 2.31, "work_of_separation_J_per_m2": 1.29, "shortest_distance_across_A": 2.04, "interface_dipole_eV": -1.37, "alignment": "staggered (type II), with the lower conduction edge in SrBi₂Ta₂O₉ and the higher valence edge in La₃TaO₇"}, "standard_errors": {}, "definitions": {"valence_offset_eV": "The film's valence edge less the substrate's.", "conduction_offset_eV": "The film's conduction edge less the substrate's.", "work_of_separation_J_per_m2": "The energy to part the interface into two relaxed slabs, with the film still strained.", "shortest_distance_across_A": "The shortest distance between an atom of the substrate and one of the film.", "interface_dipole_eV": "How far joining raises the film's levels against the substrate's, from where a common vacuum level puts them."}, "search": ["the learned potential PET-MAD, with D3's dispersion, relaxed 32 placings, and has a work of separation of 1.41 J/m² for this one", "SrBi₂Ta₂O₉ ends, before relaxing and in one cell of its face, in O₂, Bi₂ at 1.3 Å, O₂ at 2.3 Å (the cut goes through a plane of O₄, and leaves it partly filled, with O₂)", "La₃TaO₇ ends, before relaxing and in one cell of its face, in La₂, O₆ at 1.1 Å, La₂Ta₂O₂ at 2.5 Å"], "other_endings": [], "bonding": "shortest distance across 2.04 Å (O–Bi, the film's atom first); contacts within 1.17 times their covalent radii and 0.7 Å of both atoms' shortest: O–Bi 1.6 per nm² at 2.04 Å, La–O 6.6 per nm² at 2.51–2.69 Å", "structure": {"cell_A": [[5.518, 5.533, 0.0], [-5.518, 5.533, 0.0], [0.0, 0.0, 61.44]], "symbols": "O O Bi Bi O O Ta Ta O O O O Sr Sr O O O O O O Ta Ta O O Bi Bi O O O O Bi Bi O O Ta Ta O O O O Sr Sr O O O O Ta Ta O O O O Bi Bi O O O O Bi Bi O O Ta Ta O O O O Sr Sr O O O O O O Ta Ta O O Bi Bi O O O O Bi Bi O O Ta Ta O O O O Sr Sr O O O O Ta Ta O O O O Bi Bi O O La La O O O O O O La La Ta Ta O O O O O O O O La La La La O O O O O O La La Ta Ta O O O O O O O O La La La La O O O O O O La La Ta Ta O O O O O O O O La La La La O O O O O O La La Ta Ta O O O O O O O O La La", "substrate_atoms": 112, "positions_from_the_learned_potential_A": [[-4.12, 5.88, 6.69], [4.15, 5.21, 6.69], [-0.22, 6.48, 7.8], [2.54, 4.6, 7.78], [-2.65, 6.31, 9.1], [0.11, 4.76, 9.1], [-2.68, 6.89, 10.9], [0.07, 4.18, 10.9], [-1.22, 8.24, 10.84], [1.53, 2.82, 10.84], [-4.07, 5.57, 11.36], [4.2, 5.49, 11.36], [2.79, 4.14, 12.97], [0.03, 1.39, 12.97], [0.13, 3.92, 12.97], [-2.63, 7.14, 12.97], [4.17, 5.45, 14.69], [-4.11, 5.62, 14.69], [1.6, 2.88, 15.07], [-1.15, 8.18, 15.07], [0.07, 4.16, 15.08], [-2.69, 6.91, 15.08], [0.15, 4.5, 16.92], [-2.61, 6.57, 16.92], [2.55, 4.32, 17.92], [-0.21, 6.75, 17.92], [1.3, 2.82, 19.13], [-1.46, 8.25, 19.13], [4.06, 5.48, 19.2], [-4.22, 5.59, 19.2], [-0.21, 9.52, 20.41], [-2.97, 7.08, 20.41], [2.91, 3.8, 21.4], [0.15, 1.73, 21.4], [2.83, 4.14, 23.25], [0.07, 1.39, 23.25], [4.36, 5.42, 23.25], [-3.91, 5.65, 23.25], [1.41, 2.85, 23.64], [-1.35, 8.22, 23.64], [-2.73, 6.91, 25.35], [0.03, 4.16, 25.35], [0.13, 1.16, 25.35], [2.89, 4.38, 25.35], [-1.31, 8.26, 27.04], [1.42, 2.81, 27.03], [0.07, 1.38, 27.39], [2.85, 4.11, 27.45], [-4.0, 5.58, 27.39], [4.29, 5.48, 27.47], [0.09, 1.79, 29.28], [2.79, 3.68, 29.29], [-2.98, 6.05, 32.24], [-0.63, 8.57, 30.76], [-1.08, 6.95, 32.02], [1.6, 2.4, 31.82], [1.39, 5.88, 6.69], [-1.36, 5.21, 6.69], [-0.22, 0.95, 7.8], [-2.98, 4.6, 7.78], [2.87, 6.31, 9.1], [0.11, 10.29, 9.1], [2.83, 6.89, 10.9], [0.07, 9.71, 10.9], [-1.22, 2.71, 10.84], [1.53, 8.35, 10.84], [1.44, 5.57, 11.36], [-1.31, 5.49, 11.36], [-2.73, 4.14, 12.97], [0.03, 6.92, 12.97], [0.13, 9.46, 12.97], [2.89, 7.14, 12.97], [-1.35, 5.45, 14.69], [1.41, 5.62, 14.69], [1.6, 8.42, 15.07], [-1.15, 2.65, 15.07], [0.07, 9.69, 15.08], [2.83, 6.91, 15.08], [0.15, 10.03, 16.92], [2.91, 6.57, 16.92], [-2.97, 4.32, 17.92], [-0.21, 1.22, 17.92], [1.3, 8.35, 19.13], [-1.46, 2.71, 19.13], [-1.46, 5.48, 19.2], [1.3, 5.59, 19.2], [-0.21, 3.98, 20.41], [2.55, 7.08, 20.41], [-2.61, 3.8, 21.4], [0.15, 7.27, 21.4], [-2.69, 4.14, 23.25], [0.07, 6.93, 23.25], [-1.15, 5.42, 23.25], [1.6, 5.65, 23.25], [1.41, 8.38, 23.64], [-1.35, 2.68, 23.64], [2.79, 6.91, 25.35], [0.03, 9.69, 25.35], [0.13, 6.69, 25.35], [-2.63, 4.38, 25.35], [-1.34, 2.71, 27.04], [1.46, 8.33, 27.06], [0.09, 6.92, 27.4], [-2.68, 4.17, 27.39], [1.53, 5.57, 27.47], [-1.22, 5.48, 27.38], [0.07, 7.28, 29.29], [-2.61, 3.89, 29.28], [2.94, 7.67, 30.36], [0.68, 3.5, 30.31], [-1.15, 2.98, 31.61], [1.36, 8.36, 31.59], [-2.47, 5.35, 54.56], [3.93, 4.44, 54.75], [-1.19, 3.73, 54.02], [2.35, 5.67, 54.07], [1.24, 9.59, 53.97], [-0.87, 6.45, 53.3], [-0.41, 0.56, 53.72], [-2.8, 8.08, 54.16], [0.66, 4.68, 52.71], [3.48, 7.45, 52.66], [-2.1, 7.66, 52.33], [-4.94, 4.96, 52.36], [-1.15, 9.37, 52.44], [-3.27, 5.96, 52.3], [-0.4, 0.58, 51.08], [1.98, 3.05, 51.32], [1.27, 9.28, 51.03], [-1.28, 7.13, 50.69], [2.01, 6.11, 51.13], [-0.93, 3.54, 51.09], [3.5, 4.64, 49.97], [-2.35, 5.01, 49.96], [0.35, 2.3, 49.51], [0.8, 7.39, 49.51], [-3.68, 6.34, 48.44], [-0.69, 8.87, 48.44], [4.17, 6.44, 48.38], [1.75, 4.0, 48.37], [-3.03, 3.26, 48.37], [-0.61, 5.69, 48.37], [-2.18, 7.61, 47.0], [0.58, 10.37, 47.0], [0.57, 4.85, 47.0], [3.33, 7.61, 47.0], [1.63, 6.54, 47.01], [-0.48, 3.14, 47.0], [-3.03, 3.26, 45.63], [-0.61, 5.69, 45.63], [4.17, 6.44, 45.63], [1.75, 4.0, 45.63], [-0.69, 8.87, 45.56], [-3.68, 6.34, 45.56], [0.8, 7.39, 44.49], [0.35, 2.3, 44.5], [-2.41, 5.07, 44.02], [3.56, 4.62, 44.02], [-0.92, 3.58, 42.95], [2.07, 6.11, 42.95], [1.41, 9.2, 42.89], [-1.01, 6.76, 42.89], [-0.27, 0.49, 42.89], [2.15, 2.92, 42.89], [0.58, 4.84, 41.51], [3.33, 7.61, 41.51], [-2.18, 7.61, 41.52], [0.57, 10.38, 41.51], [-1.13, 9.31, 41.52], [-3.24, 5.91, 41.51], [-0.27, 0.49, 40.14], [2.15, 2.92, 40.15], [1.41, 9.2, 40.14], [-1.01, 6.77, 40.14], [2.07, 6.11, 40.07], [-0.92, 3.58, 40.07], [3.56, 4.62, 39.01], [-2.41, 5.07, 39.01], [0.39, 2.22, 38.55], [0.8, 7.45, 38.52], [-3.66, 6.35, 37.32], [-0.66, 8.99, 37.4], [3.81, 6.66, 37.81], [1.81, 3.96, 37.48], [-3.2, 3.4, 37.3], [-0.58, 5.74, 37.44], [-2.25, 7.89, 35.9], [-4.64, 4.68, 35.77], [0.57, 4.81, 36.18], [3.34, 7.55, 36.17], [1.64, 6.47, 36.07], [-0.56, 3.17, 36.4], [-2.88, 3.01, 34.61], [-0.37, 5.24, 34.53], [4.5, 6.47, 35.05], [1.7, 3.73, 34.87], [-0.38, 8.57, 34.59], [-3.58, 6.41, 34.18], [0.91, 7.09, 33.69], [-0.07, 2.7, 33.79]], "relaxed_positions_A": [[-4.12, 5.88, 6.69], [4.15, 5.21, 6.69], [-0.22, 6.48, 7.8], [2.54, 4.6, 7.78], [-2.65, 6.31, 9.1], [0.11, 4.76, 9.1], [-2.68, 6.89, 10.9], [0.07, 4.18, 10.9], [-1.22, 8.24, 10.84], [1.53, 2.82, 10.84], [-4.07, 5.57, 11.36], [4.2, 5.49, 11.36], [2.79, 4.14, 12.97], [0.03, 1.39, 12.97], [0.13, 3.92, 12.97], [-2.63, 7.14, 12.97], [4.17, 5.45, 14.69], [-4.11, 5.62, 14.69], [1.6, 2.88, 15.07], [-1.15, 8.18, 15.07], [0.07, 4.16, 15.08], [-2.69, 6.91, 15.08], [0.15, 4.5, 16.92], [-2.61, 6.57, 16.92], [2.55, 4.32, 17.92], [-0.21, 6.75, 17.92], [1.3, 2.82, 19.13], [-1.46, 8.25, 19.13], [4.06, 5.48, 19.2], [-4.22, 5.59, 19.2], [-0.21, 9.52, 20.41], [-2.97, 7.08, 20.41], [2.91, 3.8, 21.4], [0.15, 1.73, 21.4], [2.83, 4.14, 23.25], [0.07, 1.39, 23.25], [4.36, 5.42, 23.25], [-3.91, 5.65, 23.25], [1.41, 2.85, 23.64], [-1.35, 8.22, 23.64], [-2.73, 6.91, 25.35], [0.03, 4.16, 25.35], [0.13, 1.16, 25.35], [2.89, 4.38, 25.35], [-1.31, 8.26, 27.03], [1.42, 2.81, 27.03], [0.07, 1.38, 27.41], [2.85, 4.11, 27.48], [-3.99, 5.59, 27.39], [4.29, 5.48, 27.46], [0.09, 1.79, 29.28], [2.8, 3.68, 29.3], [-2.97, 5.99, 32.34], [-0.65, 8.53, 30.84], [-1.06, 6.88, 32.04], [1.63, 2.34, 31.84], [1.39, 5.88, 6.69], [-1.36, 5.21, 6.69], [-0.22, 0.95, 7.8], [-2.98, 4.6, 7.78], [2.87, 6.31, 9.1], [0.11, 10.29, 9.1], [2.83, 6.89, 10.9], [0.07, 9.71, 10.9], [-1.22, 2.71, 10.84], [1.53, 8.35, 10.84], [1.44, 5.57, 11.36], [-1.31, 5.49, 11.36], [-2.73, 4.14, 12.97], [0.03, 6.92, 12.97], [0.13, 9.46, 12.97], [2.89, 7.14, 12.97], [-1.35, 5.45, 14.69], [1.41, 5.62, 14.69], [1.6, 8.42, 15.07], [-1.15, 2.65, 15.07], [0.07, 9.69, 15.08], [2.83, 6.91, 15.08], [0.15, 10.03, 16.92], [2.91, 6.57, 16.92], [-2.97, 4.32, 17.92], [-0.21, 1.22, 17.92], [1.3, 8.35, 19.13], [-1.46, 2.71, 19.13], [-1.46, 5.48, 19.2], [1.3, 5.59, 19.2], [-0.21, 3.98, 20.41], [2.55, 7.08, 20.41], [-2.61, 3.8, 21.4], [0.15, 7.27, 21.4], [-2.69, 4.14, 23.25], [0.07, 6.93, 23.25], [-1.15, 5.42, 23.25], [1.6, 5.65, 23.25], [1.41, 8.38, 23.64], [-1.35, 2.68, 23.64], [2.79, 6.91, 25.35], [0.03, 9.69, 25.35], [0.13, 6.69, 25.35], [-2.63, 4.38, 25.35], [-1.33, 2.71, 27.03], [1.45, 8.33, 27.05], [0.09, 6.92, 27.44], [-2.67, 4.17, 27.41], [1.53, 5.58, 27.47], [-1.22, 5.48, 27.38], [0.05, 7.29, 29.29], [-2.61, 3.84, 29.28], [2.93, 7.64, 30.41], [0.68, 3.46, 30.39], [-1.13, 2.95, 31.63], [1.36, 8.35, 31.61], [-2.47, 5.36, 54.64], [3.93, 4.45, 54.83], [-1.19, 3.74, 54.09], [2.36, 5.68, 54.14], [1.24, 9.6, 54.04], [-0.87, 6.46, 53.38], [-0.41, 0.57, 53.79], [-2.79, 8.09, 54.23], [0.66, 4.69, 52.78], [3.48, 7.46, 52.74], [-2.1, 7.67, 52.4], [-4.94, 4.96, 52.43], [-1.15, 9.38, 52.51], [-3.27, 5.97, 52.37], [-0.4, 0.59, 51.15], [1.99, 3.06, 51.4], [1.27, 9.29, 51.11], [-1.28, 7.14, 50.76], [2.02, 6.12, 51.2], [-0.93, 3.55, 51.17], [3.5, 4.64, 50.04], [-2.35, 5.02, 50.03], [0.35, 2.31, 49.58], [0.8, 7.4, 49.58], [-3.68, 6.35, 48.52], [-0.69, 8.88, 48.51], [4.18, 6.44, 48.45], [1.75, 4.01, 48.45], [-3.03, 3.27, 48.45], [-0.61, 5.7, 48.45], [-2.18, 7.61, 47.08], [0.58, 10.38, 47.08], [0.58, 4.86, 47.08], [3.34, 7.62, 47.08], [1.64, 6.55, 47.08], [-0.48, 3.15, 47.08], [-3.03, 3.27, 45.7], [-0.61, 5.7, 45.71], [4.17, 6.44, 45.7], [1.76, 4.01, 45.7], [-0.69, 8.88, 45.64], [-3.68, 6.35, 45.64], [0.8, 7.4, 44.57], [0.35, 2.31, 44.57], [-2.4, 5.08, 44.09], [3.56, 4.63, 44.1], [-0.92, 3.59, 43.03], [2.07, 6.12, 43.02], [1.42, 9.21, 42.96], [-1.0, 6.77, 42.96], [-0.27, 0.5, 42.96], [2.15, 2.93, 42.96], [0.58, 4.85, 41.59], [3.34, 7.62, 41.59], [-2.18, 7.62, 41.59], [0.58, 10.39, 41.59], [-1.12, 9.32, 41.59], [-3.24, 5.92, 41.59], [-0.27, 0.5, 40.22], [2.15, 2.93, 40.22], [1.42, 9.21, 40.21], [-1.0, 6.78, 40.21], [2.07, 6.12, 40.15], [-0.92, 3.58, 40.15], [3.56, 4.63, 39.08], [-2.4, 5.08, 39.08], [0.39, 2.23, 38.65], [0.79, 7.46, 38.62], [-3.66, 6.36, 37.38], [-0.66, 9.0, 37.44], [3.84, 6.64, 37.85], [1.81, 3.97, 37.53], [-3.19, 3.39, 37.35], [-0.59, 5.76, 37.49], [-2.25, 7.89, 35.98], [-4.68, 4.7, 35.86], [0.57, 4.82, 36.25], [3.34, 7.57, 36.25], [1.65, 6.48, 36.12], [-0.56, 3.19, 36.44], [-2.84, 3.0, 34.63], [-0.35, 5.25, 34.57], [4.52, 6.48, 35.09], [1.71, 3.73, 34.92], [-0.39, 8.59, 34.61], [-3.58, 6.41, 34.24], [0.93, 7.11, 33.78], [-0.07, 2.71, 33.89]], "largest_force_eV_per_A": 0.063}, "notes_on_the_results": {"warnings": ["SrBi₂Ta₂O₉'s bare levels, and so the dipole, are those of its partly filled plane, and may be far from a real surface's. So may the line-up, where the crystals hardly bond.", "The joined cell has rearranged, moving an atom of Bi in SrBi₂Ta₂O₉ by 2.3 Å, and another search could end elsewhere.", "Alone, the slab of SrBi₂Ta₂O₉ has rearranged, moving an atom of O by 2.9 Å. Its bare levels are that slab's, and the work is measured against it."]}, "run_times": ["structure search with the learned potential PET-MAD and D3 (200 atoms): 796 s on 16 vCPUs (AMD EPYC).", "r²SCAN+rVV10 potentials and edges of a bulk crystal in our DFT code, 2 runs (22 to 28 atoms): 7 to 16 s each on 16 vCPUs (AMD EPYC).", "HSE06 band edges of a bulk crystal in our DFT code, 2 runs (22 to 28 atoms): 7 to 33 s each on 60 vCPUs (AMD EPYC).", "r²SCAN+rVV10 relaxation of a slab in our DFT code, 3 runs (88 to 200 atoms): 74 to 488 s each on 16 vCPUs (AMD EPYC).", "r²SCAN+rVV10 single point of a slab in our DFT code (200 atoms): 343 s on 60 vCPUs (Intel Xeon).", "r²SCAN+rVV10 single point of a slab in our DFT code, 2 runs (88 to 112 atoms): 104 to 163 s each on 16 vCPUs (AMD EPYC, Intel Xeon)."]}